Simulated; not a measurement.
{"property": "nucleation of a metal on a surface: a small cluster", "metal": "Ir", "atoms": 3, "substrate": "TiN(111), with a full layer of F in the places of the next N", "series": ["Ir clusters on TiN(111), with a full layer of F in the places of the next N, by the number of atoms", "Clusters of 3 atoms on TiN(111), with a full layer of F in the places of the next N, by the metal", "Clusters of 3 Ir atoms, by the substrate"], "slab": "The slab was cut from the bulk crystal, with 7 atomic layers, of which 4 are Ti. The lowest 3 are held at the bulk's places. A held layer of O covers its back. Its cell has 108 atoms. The full, ordered layer is an idealised ending.", "method": "Plane-wave PAW DFT, with a dipole correction, a 3×3 k-mesh and 0.15 eV of Gaussian smearing, from which the energies are extrapolated to none. r²SCAN+rVV10 (cutoff 570 eV) chose the structures. RPBE (510 eV) and PBEsol (510 eV) relaxed those again wherever they give a value, with no wider search. All are on r²SCAN+rVV10's lattice. In the DFT code each final energy had a search for lower electronic states with collinear spins, which doesn't try every magnetic order. There is no spin–orbit, zero-point or thermal term, and no vibrations were calculated. The free atom is in each method's lowest state, which needn't be the real atom's.", "search": "The learned potentials PET-MAD-S v1.6.0 and PET-OMat-S v1.0.0 (with D3) and a third one relaxed 530 random, grown and altered starts, and any that split or came within 4.3 Å of its periodic image was dropped. r²SCAN+rVV10 at 450 eV on a 2×2 k-mesh shifted off Γ began to relax 8 of their low structures, and went on with 3, of which 2 had the full settings. A potential also chose some of the relaxations' steps, but every structure here ends on DFT's own forces (at most 0.06 eV/Å, or 0.08 in the other relaxed methods).", "definitions": "On the learned potentials most of this metal's clusters break bonds of this surface, so flat and heaped ones aren't compared. The energies are of the lowest structure that was met by relaxing clusters onto the surface, and include any reaction, so the binding against free atoms is only a lower bound. A positive binding is a gain.", "known_errors": "This method missed our own marks against measurements. In r²SCAN+rVV10, dimers' binding on metals had a median error of 47% (0.09 eV; always guessing the measured median gives 34%), too strong in 6 of 14, with the right sign in 10 of 11 changes over 0.1 eV. Lone atoms' binding, nearly all on metals, had a median error of 26% (0.53 eV; always guessing the measured median gives 15%), too strong in 21 of 26, with the right sign in 48 of 62 changes over 0.1 eV. Whether the flat cluster of six is the lower gave the observed wetting in 50 of 59 pairs, and wrongly said 'wets' in 9 and 'does not wet' in 0, while guessing that metals alone are wetted gets 50. No nitride, silica or passivated face was among these. A search of twice the effort from another seed, on 5 random pairs of this sort, ended over 0.1 eV lower for 3 of 10 structures and as much higher for 1 (by at most 0.6 eV, or 4% of that one's binding against free atoms).", "doubts": ["Some of these results are doubtful; see the notes after them."], "energies_eV": {"binding per atom, against lone adatoms": {"r²SCAN+rVV10": 0.32, "RPBE": 0.36, "PBEsol": 0.49}, "energy per atom over the bulk metal": {"r²SCAN+rVV10": 2.44, "RPBE": 2.1, "PBEsol": 2.47}, "binding per atom, against free atoms": {"r²SCAN+rVV10": 5.14, "RPBE": 4.43, "PBEsol": 5.91}}, "agreement_on_the_sign": {"binding per atom, against lone adatoms": "all 3 methods agree"}, "structures_in_r²SCAN+rVV10": {"surface_cell_ang": [[10.35, 0.0], [-5.17, 8.96]], "lowest": {"shape": "planar", "distances_between_neighbours_ang": [2.54, 2.54, 2.54], "each_atom's_nearest_in_the_slab_ang": ["F 1.92", "F 1.92", "F 1.92"], "heights_over_the_clean_slab's_highest_atom_but_H_ang": [0.78, 0.78, 0.78], "slab_bonds_parted": {"F–Ti": 6}, "largest_move_of_a_slab_atom_but_H_ang": 2.2, "bader_charge_e": -0.99, "atoms'_Hirshfeld_moments_muB": [0.2, 0.2, 0.2], "moment_of_the_cell_muB": 0.8, "work_function_eV": 5.55, "binding_within_the_cluster_lifted_off_and_frozen_eV": 7.42, "binding_of_that_frozen_cluster_to_the_slab_eV": 8.0, "distance_to_its_periodic_image_ang": 8.2, "atoms_from_its_middle_ang": ["Ir 0.73 -1.27 0.00", "Ir -1.47 0.00 0.00", "Ir 0.73 1.27 0.00"], "nearest_slab_atoms_ang": ["F 1.59 2.75 0.87", "F 1.59 -2.75 0.87", "F -3.17 0.00 0.87", "Ti -0.84 1.46 -1.92", "Ti -0.84 -1.46 -1.92", "Ti 1.68 0.00 -1.92", "Ti 1.67 2.89 -1.93", "Ti -3.34 0.00 -1.93", "Ti 1.67 -2.89 -1.93", "F 3.61 0.00 -0.84", "F -1.80 3.12 -0.84", "F -1.80 -3.12 -0.84", "F 3.52 2.99 -0.85", "F 0.83 4.55 -0.85", "F 3.52 -3.00 -0.85", "F 0.83 -4.55 -0.85", "F -4.36 1.55 -0.85", "F -4.36 -1.56 -0.85"]}}, "lone_adatom": {"binding_against_the_free_atom_eV": {"r²SCAN+rVV10": 4.81, "RPBE": 4.07, "PBEsol": 5.41}, "in_r²SCAN+rVV10": {"each_atom's_nearest_in_the_slab_ang": ["F 1.91"], "heights_over_the_clean_slab's_highest_atom_but_H_ang": [0.64], "slab_bonds_parted": {"F–Ti": 3}, "largest_move_of_a_slab_atom_but_H_ang": 2.55, "bader_charge_e": -0.59, "atoms'_Hirshfeld_moments_muB": [0.0], "moment_of_the_cell_muB": 0.0, "work_function_eV": 5.39}}, "free_atom's_unpaired_electrons": {"r²SCAN+rVV10": 3.0, "RPBE": 3.0, "PBEsol": 3.0}, "bulk_metal_cohesive_energy_eV": {"r²SCAN+rVV10": 7.58, "RPBE": 6.53, "PBEsol": 8.38}, "clean_slab_in_r²SCAN+rVV10": {"work_function_eV": 4.28}, "other_runs": "Those of the lone adatom, the clean slab and the other references are in this pair's record of two atoms, and each smaller cluster's in its own.", "notes_on_the_results": {"doubts": ["On the learned potentials, bonds of the slab parted under 97% of the clusters of four that were let down on it. Such structures are many, so a lower one may well have been missed, for the lone adatom too."]}, "run_times": ["relaxations with a learned potential, and not DFT, 2 runs (111 atoms): 17 to 19 s each on one shared H100.", "search for a cluster's structures on the learned potential PET-MAD-S v1.6.0 (111 atoms): 1,028 s on 8 vCPUs (Intel Xeon).", "search for a cluster's structures on the learned potential PET-OMat-S v1.0.0 (111 atoms): 781 s on 8 vCPUs (Intel Xeon).", "r²SCAN+rVV10 points of a first look at a cluster, in the DFT code, 3 runs (111 atoms): 119 to 160 s each on 16 vCPUs (AMD EPYC, Intel Xeon).", "r²SCAN+rVV10 points of a first look at a cluster (first steps chosen on PET-MAD-S v1.6.0, corrected to them), in the DFT code, 3 runs (111 atoms): 155 to 273 s each on 16 vCPUs (AMD EPYC, Intel Xeon).", "r²SCAN+rVV10 points of a first look at a cluster (first steps chosen on PET-OMat-S v1.0.0, corrected to them), in the DFT code, 2 runs (111 atoms): 160 to 461 s each on 16 vCPUs (AMD EPYC, Intel Xeon).", "r²SCAN+rVV10 points that relax a cluster, with the search for lower states (first steps chosen on PET-OMat-S v1.0.0, corrected to them), in the DFT code (111 atoms): 1,695 s on 32 vCPUs (Intel Xeon).", "r²SCAN+rVV10 points that relax a cluster, with the search for lower states (first steps chosen on PET-MAD-S v1.6.0, corrected to them), in the DFT code (111 atoms): 744 s on 32 vCPUs (AMD EPYC).", "RPBE points that relax a cluster, with the search for lower states (first steps chosen on PET-OMat-S v1.0.0, corrected to them), in the DFT code (111 atoms): 241 s on 32 vCPUs (AMD EPYC).", "PBEsol points that relax a cluster, with the search for lower states (first steps chosen on PET-OMat-S v1.0.0, corrected to them), in the DFT code (111 atoms): 378 s on 32 vCPUs (Intel Xeon).", "r²SCAN+rVV10 single points of a cluster lifted off its slab, with the search for lower states, in the DFT code (3 atoms): 519 s on 8 vCPUs (Intel Xeon)."]}